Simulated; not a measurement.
{"series": "Adsorption of the hydrides of Si, P, S and Cl on bare MgO(100)", "what_changes": "the element", "about": "These values are gathered from the members' own records, and the series may have further members that aren't given here. A pair of members is compared in the methods that have both. The methods disagree on it if two put it in opposite orders, each by more than any stated margin, and it's otherwise too close to tell if one is within that margin. Signs are counted likewise. A percentage is null where the mean size is within the margin. Agreement between methods doesn't show that they're right.", "quantities": [{"quantity": "adsorption energy, in eV", "methods_and_checks": ["Plane-wave PAW DFT, with one adsorbate in a periodic slab's cell. A learned potential proposed the poses, r²SCAN+rVV10 relaxed the best, and the other functionals took its lowest structure, which they relaxed again on metals and left as it was elsewhere, so another form may be lower in them. Each value is for the lowest structure found in which the adsorbate stays whole, counted from the clean slab and the free adsorbate, and is negative for binding. A member that reacted in every start, or in effect in its lowest structure, is missing. Reactions weren't searched for and no barrier was calculated, so a member with no remark on a lower product may be only metastable too. Members can also differ in their cell, as each one's coverage shows, and unlike surfaces in their slab's thickness and in how fully they're ended."], "members": [{"member": "SiH4", "note": "0.7 per nm²; no bond to the surface; its class is unchecked against measurements", "r²SCAN+rVV10": -0.34, "rev-vdW-DF2": -0.25, "RPBE-D3": -0.45, "HSE06-D3": -0.48, "ωB97M-V": -0.35}, {"member": "PH3", "note": "0.7 per nm²; P bonded to the surface's Mg at 2.87 Å; its class is unchecked against measurements", "r²SCAN+rVV10": -0.34, "rev-vdW-DF2": -0.27, "RPBE-D3": -0.37, "HSE06-D3": -0.48, "ωB97M-V": -0.34}, {"member": "H2S", "note": "0.7 per nm²; S bonded to the surface's Mg at 2.85 Å, hydrogen-bonded; the search also met a lower product of a reaction, at -0.65 eV in r²SCAN+rVV10; its class is unchecked against measurements", "r²SCAN+rVV10": -0.39, "rev-vdW-DF2": -0.31, "RPBE-D3": -0.41, "HSE06-D3": -0.49, "ωB97M-V": -0.28}], "agreement": {"margin": 0.05, "all methods": {"on_each_member's_sign": {"agree": 3, "disagree": 0}, "on_each_pair's_order": {"agree": 0, "disagree": 1, "too_close_to_tell": 2}}, "rev-vdW-DF2 against r²SCAN+rVV10": {"on_each_member's_sign": {"agree": 3, "disagree": 0}, "on_each_pair's_order": {"agree": 0, "disagree": 0, "too_close_to_tell": 3}, "mean_difference": 0.08, "mean_absolute_difference_as_percent_of_the_mean_size": 22.4, "mean_absolute_difference_in_changes_between_members_as_percent_of_their_mean_size": null}, "RPBE-D3 against r²SCAN+rVV10": {"on_each_member's_sign": {"agree": 3, "disagree": 0}, "on_each_pair's_order": {"agree": 0, "disagree": 0, "too_close_to_tell": 3}, "mean_difference": -0.0533, "mean_absolute_difference_as_percent_of_the_mean_size": 15.0, "mean_absolute_difference_in_changes_between_members_as_percent_of_their_mean_size": null}, "HSE06-D3 against r²SCAN+rVV10": {"on_each_member's_sign": {"agree": 3, "disagree": 0}, "on_each_pair's_order": {"agree": 0, "disagree": 0, "too_close_to_tell": 3}, "mean_difference": -0.127, "mean_absolute_difference_as_percent_of_the_mean_size": 35.5, "mean_absolute_difference_in_changes_between_members_as_percent_of_their_mean_size": null}, "ωB97M-V against r²SCAN+rVV10": {"on_each_member's_sign": {"agree": 3, "disagree": 0}, "on_each_pair's_order": {"agree": 0, "disagree": 0, "too_close_to_tell": 3}, "mean_difference": 0.0333, "mean_absolute_difference_as_percent_of_the_mean_size": 11.2, "mean_absolute_difference_in_changes_between_members_as_percent_of_their_mean_size": null}}}]}